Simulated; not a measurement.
{"film": "amorphous In–Ga–Mg oxide (In:Ga:Mg = 1:1:1)", "defect": "an oxygen vacancy", "series": "Oxygen vacancies in amorphous In–Ga–Mg oxide (In:Ga:Mg = 1:1:1), from site to site", "method": "Plane-wave PAW DFT in our DFT code, at the one k-point (¼, ¼, ¼) and at the film's own fixed lattice. r²SCAN found the structures, with the middle of a smooth cutoff at 330 eV in the searches and then at 540 eV. HSE06, DD-PBE0 and HISS are single points at those structures, at 510 eV. DD-PBE0 has 1/ε∞ = 0.3 of exact exchange, by the film's calculated ε∞, and HISS is a double range-separated hybrid. An even number of electrons was relaxed without spin, and then tested for a lower magnetic state in r²SCAN, but in the hybrids only at saddles with a narrow gap. \"HSE06, relaxed\" is no single point, but has each structure converged again in HSE06. At each charge DFT relaxed starting structures about the site, and for a full shell that stayed there a learned potential proposed more. The lowest form at the site was taken, which needn't be the lowest in the cell. Where hops were searched, it then settled, step by step, into any lower minimum that it reaches with its electrons kept, either over less than 0.2 eV or, if that minimum is no hop away, by a way no higher than its lowest hop. Values are for the settled form unless they say otherwise. A vacancy lies at that O site of the perfect film which is left over when all O are matched to those by the least movement, so it can move while trapped electrons stay on some of the same metals. An ionised one often settles at another site, and its main level then includes that move. Annealing, which wasn't done, would let an ionised one find lower sites and the glass close up further about it, and so raise its levels. Where no other start held two electrons, some moved metals or an O by 1 to 3 Å to make room for them, and how fast such a form arises is unknown. A hop moves an O or H by over 1.5 Å to another site, or changes what an H is bonded to. It keeps any trapped electrons at every minimum and saddle on its way, and in r²SCAN has a barrier back of at least 0.15 eV. Its barrier is r²SCAN's highest saddle over the start, with no zero-point energy or correction for images. Where it has several, those within 0.1 eV of that one were tested too, and some lower ones, as where its prefactor is large. Its rate adds the waiting time over any of them that lengthens the wait by a quarter or more in some method. An untested one may still be the slowest. A rate is along that one way, and counts no time in any minimum but the start. A hop's end may fall further. A single hop may be undone, so these aren't the activation energies of diffusion. Climbing-image nudged elastic bands (NEBs) ran towards the likeliest neighbouring minima. A saddle was sought at each hump, and any that converged was relaxed down both sides, until saddles, or NEBs with no hump, joined the two ends, or a few rounds had run. The lowest hops found are given, with each sort of end in turn. Rates are from harmonic transition-state theory with quantum modes and no thermal expansion, times Skodje and Truhlar's tunnelling factor for a parabolic barrier. A prefactor is one saddle's rate divided by exp(−barrier/kT), so it includes the zero-point energy, which the barrier leaves out. Every method's rate has r²SCAN's prefactor, in which any other mode within 15 cm⁻¹ of zero counts as 15. The modes are the whole cell's, at the lower cutoff. Structures and charges are r²SCAN's. A metal counts as bonded to O and to H within 2.65 and 2.45 Å for In, 2.35 and 2.2 Å for Ga and 2.65 and 2.45 Å for Mg. A bond to O is broken or made if it passes that by 0.15 Å on both sides. Coordinates are in Å from the O, the vacant site, the H or the middle of two H.", "film's_making": "The film is modelled by 6 cubic and periodic cells of 154 atoms, with no surface and no hydrogen of their own. They're fully oxidised (In at +3, Ga at +3, Mg at +2), so no cation dopes them, and they have no carriers. A learned potential cooled each from a melt, at 30 K/ps from 1,900 to 700 K, at no pressure. Its cations began mixed at random, and cells so small can't show whether they would separate. r²SCAN relaxed the cells to zero pressure, though a cube keeps a shear stress, mostly of 1 to 2 GPa, and aged them: it put a vacancy (neutral, and +2) or a proton at each O, or a hydride beside each metal atom, relaxed, undid that and relaxed again, and kept forms that were over 0.04 eV lower with no O–O or metal–metal bond. A wider search can still find lower ones. A sputtered or ALD film isn't made so, and its structure may differ.", "known_errors": "A random sample of defects was repeated, across some tens of amorphous oxides of In or Sn with various other cations. At the same structures, 55 r²SCAN barriers differed in VASP by 0.04 eV (root mean square; 5% of their mean). Against the RPA at the same structures, 227 barriers differed by 14% of their mean in r²SCAN, 8% in HSE06, 7% in DD-PBE0 and 18% in HISS (root mean squares). On average r²SCAN's were 7% lower, and HISS's 7% higher. The following tests are of the same methods in amorphous In–Ga–Zn oxides, and not in this film. At 34 sites r²SCAN's search was repeated with twice the effort and another seed. Of their 50 lowest barriers, 37 stayed within 0.05 eV. The rest moved by a median of 24%, and three several-fold, mostly as the defect began in another form. At the full cutoff and with opposite finite differences, 12 hops' r²SCAN prefactors moved by 0.08 of a decade (root mean square; 20%), but the harmonic approximation itself wasn't tested. Converged again in cells eight times as large, in r²SCAN at the lower cutoff, 61 barriers moved by 0.10 eV (root mean square; 12% of their mean), and most where the defect rearranges the film widely. Nine more had saddles whose filled level lay over r²SCAN's conduction edge or within 0.3 eV of it, and at least four of those ionised. Even with their electrons kept at the defect, the nine fell by 25% on average (17% in HSE06 at those structures), and two by over 75%. ", "lab_check": "Nothing that this method gives for defects in this film has been checked against measurements. Against six measured amorphous oxides with Sn or Mg, HSE06's gaps were on average 31% too narrow, and HISS's and DD-PBE0's 12 and 15% off (root mean squares). What follows is of the same method in oxides of In, Ga and Zn alone. We found no measured barrier or rate that is known to be this defect's, so these values are unchecked. Models of films' anneals and transistors' drift that were built on like calculations have missed their tests against measurements.", "cell": {"atoms": "In22 Ga22 Mg22 O88", "side_Å": 12.42, "film's_density_g/cm³": 5.2}, "site": "cell 6, site 144 (InGa2Mg), an O that was chosen at random, apart from its cell's others", "charges": [{"charge": "+2", "start": {"vacant_O_site_in_the_perfect_film": {"its_metals_(and_how_many_O_each_has)": "Ga at 1.87 Å (5 O), Ga at 1.88 Å (4 O), Mg at 1.99 Å (4 O), In at 2.58 Å (6 O)", "Bader_charge_e": -1.4, "electron's_potential_energy_over_the_mean_at_O_eV": -0.68}}, "search": "12 relaxations at neighbouring places, 21 NEBs and 21 saddles", "hops": [{"hop": "the vacancy moves", "saddles_on_the_way": 2, "at_the_highest": "a rearrangement on the way", "film's_change": {"furthest_move": "O by 1.92 Å", "move_over_0.5_Å": "6 O, 2 Mg and 1 Ga", "bonds_broken": "2 In–O, 1 Ga–O and 3 Mg–O", "bonds_made": "2 In–O, 3 Ga–O and 3 Mg–O"}, "saddle": {"its_unstable_mode_moves_most": "Ga", "moving_O's_metals": "Mg at 2.13 Å (4 O), Mg at 2.13 Å (4 O), In at 2.34 Å (6 O), In at 2.37 Å (6 O)", "atoms_within_3.5_Å_of_the_moving_O_xyz": "O 0.00 0.00 0.00; Mg -1.07 1.54 1.01; Mg 1.75 -0.69 -1.00; In -1.22 -1.47 1.35; In -1.73 -0.05 -1.61; Ga 1.93 1.55 0.51; O -2.06 1.93 -0.57; O 1.18 2.54 -0.80; O -1.69 0.32 2.43; O -2.70 -1.35 -0.22; O 3.04 0.20 0.20; O 0.65 -1.63 2.61; O -0.37 1.13 -2.94; Mg -0.56 2.75 -1.68", "imaginary_wavenumber_cm⁻¹": 113}, "end": {"metals_about_the_emptied_site": "In3Mg"}, "end_over_the_start_eV": {"r²SCAN": 0.01, "HSE06": -0.02, "DD-PBE0": -0.05, "HISS": -0.08}, "barrier_eV": {"r²SCAN": 0.69, "HSE06": 0.76, "DD-PBE0": 0.8, "HISS": 0.88, "HSE06, relaxed": 0.76}, "barrier's_range_across_methods": {"eV": 0.19, "percent_of_their_mean": 24}, "zero-point_change_eV": -0.04, "rates": {"100 °C": {"prefactor_THz": 75.0, "log10_of_the_rate_per_second": {"r²SCAN": 4.6, "HSE06": 3.6, "DD-PBE0": 3.1, "HISS": 2.0, "HSE06, relaxed": 3.6}, "range_in_decades": 2.5}, "250 °C": {"prefactor_THz": 69.0, "log10_of_the_rate_per_second": {"r²SCAN": 7.2, "HSE06": 6.5, "DD-PBE0": 6.2, "HISS": 5.4, "HSE06, relaxed": 6.5}, "range_in_decades": 1.8}, "400 °C": {"prefactor_THz": 66.0, "log10_of_the_rate_per_second": {"r²SCAN": 8.7, "HSE06": 8.1, "DD-PBE0": 7.8, "HISS": 7.3, "HSE06, relaxed": 8.1}, "range_in_decades": 1.4}}, "notes": ["At the end, relaxing in HSE06 led to another structure, with a move of 1.0 Å, so that has no value."]}, {"hop": "the vacancy moves", "saddles_on_the_way": 3, "film's_change": {"furthest_move": "O by 1.70 Å", "move_over_0.5_Å": "6 O, 3 Ga, 3 Mg and 1 In", "bonds_broken": "3 In–O, 6 Ga–O and 5 Mg–O", "bonds_made": "1 In–O, 4 Ga–O and 5 Mg–O"}, "saddle": {"its_unstable_mode_moves_most": "O", "moving_O's_metals": "Ga at 1.85 Å (4 O), In at 2.24 Å (5 O), Ga at 2.32 Å (5 O), In at 2.37 Å (6 O)", "atoms_within_3.5_Å_of_the_moving_O_xyz": "O 0.00 0.00 0.00; Ga -0.07 -0.62 -1.74; In -1.07 1.62 1.12; Ga -0.95 -1.67 1.31; In 2.12 -0.31 1.03; O -1.32 -0.10 2.28; O 0.87 -1.90 1.62; O -2.22 1.68 -0.64; Mg -2.75 -0.18 -1.05; O 1.34 -1.67 -2.12; O -0.63 0.69 -2.92; O -1.58 -1.83 -2.15; Mg 1.69 2.77 -0.36; O 0.07 3.28 0.58; O 1.55 0.35 2.99; O -0.95 -3.26 0.40; O 2.92 1.73 0.75", "imaginary_wavenumber_cm⁻¹": 100}, "end": {"metals_about_the_emptied_site": "In2GaMg"}, "end_over_the_start_eV": {"r²SCAN": 0.29, "HSE06": 0.21, "DD-PBE0": 0.16, "HISS": 0.02, "HSE06, relaxed": 0.19}, "barrier_eV": {"r²SCAN": 0.84, "HSE06": 0.84, "DD-PBE0": 0.82, "HISS": 0.73, "HSE06, relaxed": 0.84}, "barrier's_range_across_methods": {"eV": 0.12, "percent_of_their_mean": 15}, "zero-point_change_eV": -0.01, "other_saddles_that_slow_it": [{"over_r²SCAN's_highest_eV": {"r²SCAN": -0.15, "HSE06": -0.08, "DD-PBE0": -0.02, "HISS": 0.15}, "imaginary_wavenumber_cm⁻¹": 113, "zero-point_change_eV": -0.04, "prefactor_THz": {"100 °C": 75.0, "250 °C": 69.0, "400 °C": 66.0}}], "rates": {"100 °C": {"prefactor_THz": 58.0, "log10_of_the_rate_per_second": {"r²SCAN": 2.4, "HSE06": 2.5, "DD-PBE0": 2.5, "HISS": 2.1, "HSE06, relaxed": 2.3}, "range_in_decades": 0.5}, "250 °C": {"prefactor_THz": 69.0, "log10_of_the_rate_per_second": {"r²SCAN": 5.7, "HSE06": 5.7, "DD-PBE0": 5.7, "HISS": 5.4, "HSE06, relaxed": 5.6}, "range_in_decades": 0.3}, "400 °C": {"prefactor_THz": 74.0, "log10_of_the_rate_per_second": {"r²SCAN": 7.5, "HSE06": 7.5, "DD-PBE0": 7.5, "HISS": 7.2, "HSE06, relaxed": 7.4}, "range_in_decades": 0.3}}, "notes": ["Its rates count the other saddle given too, while the barrier and the prefactor beside them are those of r²SCAN's highest alone. A height over it is from single points at both saddles, as the search left them, with spin tested only at a narrow gap. Relaxed HSE06 takes HSE06's."]}, {"hop": "the vacancy moves", "saddles_on_the_way": 2, "at_the_highest": "a rearrangement on the way", "film's_change": {"furthest_move": "O by 2.40 Å", "move_over_0.5_Å": "15 O, 2 In, 3 Mg and 3 Ga", "bonds_broken": "3 In–O, 6 Ga–O and 5 Mg–O", "bonds_made": "6 In–O, 3 Ga–O and 5 Mg–O"}, "saddle": {"its_unstable_mode_moves_most": "Mg", "moving_O's_metals": "Ga at 1.82 Å (4 O), Ga at 1.99 Å (6 O), Mg at 2.10 Å (5 O)", "atoms_within_3.5_Å_of_the_moving_O_xyz": "O 0.00 0.00 0.00; Ga 0.31 -1.74 0.44; Ga 0.05 1.06 1.68; Mg -2.05 0.47 -0.12; O -1.28 2.33 0.68; In -0.02 0.37 -2.74; Mg 2.59 -0.62 -1.06; O 1.46 0.02 2.57; O -2.04 0.92 -2.03; O 1.43 2.43 1.12; O 2.15 -2.18 -0.04; O -1.28 -0.01 2.79; O 0.76 2.27 -1.94; O -0.74 -2.97 -0.38; Ga 2.03 2.33 -0.56; O 0.13 -2.26 2.19; O -3.03 -1.28 -0.41; O 1.95 -0.56 -2.84", "imaginary_wavenumber_cm⁻¹": 47}, "end": {"metals_about_the_emptied_site": "InGa2Mg"}, "end_over_the_start_eV": {"r²SCAN": -1.13, "HSE06": -1.05, "DD-PBE0": -1.04, "HISS": -1.12, "HSE06, relaxed": -1.06}, "barrier_eV": {"r²SCAN": 1.07, "HSE06": 1.17, "DD-PBE0": 1.22, "HISS": 1.28, "HSE06, relaxed": 1.18}, "barrier's_range_across_methods": {"eV": 0.21, "percent_of_their_mean": 18}, "zero-point_change_eV": -0.02, "rates": {"100 °C": {"prefactor_THz": 20.0, "log10_of_the_rate_per_second": {"r²SCAN": -1.2, "HSE06": -2.5, "DD-PBE0": -3.2, "HISS": -4.0, "HSE06, relaxed": -2.7}, "range_in_decades": 2.8}, "250 °C": {"prefactor_THz": 19.0, "log10_of_the_rate_per_second": {"r²SCAN": 2.9, "HSE06": 2.0, "DD-PBE0": 1.5, "HISS": 0.9, "HSE06, relaxed": 1.9}, "range_in_decades": 2.0}, "400 °C": {"prefactor_THz": 19.0, "log10_of_the_rate_per_second": {"r²SCAN": 5.2, "HSE06": 4.5, "DD-PBE0": 4.2, "HISS": 3.7, "HSE06, relaxed": 4.4}, "range_in_decades": 1.6}}}]}, {"charge": "0", "start": {"vacant_O_site_in_the_perfect_film": {"its_metals_(and_how_many_O_each_has)": "Ga at 1.87 Å (5 O), Ga at 1.88 Å (4 O), Mg at 1.99 Å (4 O), In at 2.58 Å (6 O)", "Bader_charge_e": -1.4, "electron's_potential_energy_over_the_mean_at_O_eV": -0.68}, "trapped_electrons": {"of_the_highest_filled_level": "Ga with 3 O has 18% (and gains 0.67 e), Ga with 4 O has 18% (and gains 0.58 e)", "closest_of_those_metals": "Ga–Ga at 2.57 Å, against 3.15 in the perfect film"}}, "search": "13 relaxations at neighbouring places, 20 NEBs and 20 saddles", "ionising": "It can give electrons to the conduction band. In r²SCAN the lowest such way found has its top 0.84 eV over the start. That is only an upper bound, and has no rate, since the band lies well over its true edge at this k-point. That way is lower than any hop that was found at this charge, so in r²SCAN it would probably ionise first.", "hops": [{"hop": "the vacancy moves", "saddles_on_the_way": 3, "film's_change": {"furthest_move": "O by 2.18 Å", "move_over_0.5_Å": "6 O, 2 In and 1 Mg", "bonds_broken": "1 In–O, 2 Ga–O and 1 Mg–O", "bonds_made": "2 In–O, 2 Ga–O and 1 Mg–O"}, "saddle": {"its_unstable_mode_moves_most": "O", "moving_O's_metals": "Ga at 1.92 Å (5 O), Mg at 1.93 Å (4 O), In at 2.07 Å (5 O)", "atoms_within_3.5_Å_of_the_moving_O_xyz": "O 0.00 0.00 0.00; Ga 1.53 -0.30 1.13; Mg -0.71 1.62 -0.76; In -0.56 -1.71 -1.02; O 0.37 -0.82 2.67; Ga -2.75 0.30 0.70; O 1.36 1.49 2.07; O 1.78 -2.30 1.12; Ga 2.61 1.11 -1.52; In -1.51 -1.74 2.29; O -1.06 1.55 -2.65; O 0.34 3.23 -0.67; O 0.84 -1.47 -2.86; O -1.67 -2.94 0.58; O -2.80 2.05 0.14; Ga 0.00 0.97 3.34", "imaginary_wavenumber_cm⁻¹": 266}, "end": {"trapped_electrons": {"of_the_highest_filled_level": "Ga with 3 O has 16% (and gains 0.70 e), In with 4 O has 15% (and gains 0.56 e)", "closest_of_those_metals": "Ga–In at 2.90 Å, against 3.56 in the perfect film"}, "metals_about_the_emptied_site": "In2GaMg"}, "end_over_the_start_eV": {"r²SCAN": -0.13, "HSE06": -0.03, "DD-PBE0": 0.0, "HISS": 0.07, "HSE06, relaxed": -0.03}, "barrier_eV": {"r²SCAN": 1.99, "HSE06": 2.36, "DD-PBE0": 2.57, "HISS": 2.87, "HSE06, relaxed": 2.37}, "barrier's_range_across_methods": {"eV": 0.88, "percent_of_their_mean": 36}, "zero-point_change_eV": -0.11, "rates": {"100 °C": {"prefactor_THz": 1200.0, "log10_of_the_rate_per_second": {"HSE06": -16.8, "DD-PBE0": -19.6, "HISS": -23.7, "HSE06, relaxed": -16.9}, "range_in_decades": 6.9}, "250 °C": {"prefactor_THz": 830.0, "log10_of_the_rate_per_second": {"HSE06": -7.8, "DD-PBE0": -9.8, "HISS": -12.7, "HSE06, relaxed": -7.9}, "range_in_decades": 4.9}, "400 °C": {"prefactor_THz": 700.0, "log10_of_the_rate_per_second": {"HSE06": -2.8, "DD-PBE0": -4.4, "HISS": -6.6, "HSE06, relaxed": -2.9}, "range_in_decades": 3.8}}, "notes": ["At the saddle, in r²SCAN, the highest filled level lies over the conduction edge or within 0.3 eV of it, so in a larger cell the band may take its electrons.", "At the saddle, in HSE06, DD-PBE0 and HISS, two electrons are unpaired, though the structure was found without spin.", "At the saddle, the program warns of gap_may_close in relaxed HSE06."]}], "notes": ["The search went on past any minimum in which its electrons stayed on the same two metals, or in the same lone pair of a Sn, Sb or Ge, and counted that as its own site."]}], "note_on_the_runs": "A run of rough relaxations has up to four, with the time of all and the steps of the longest.", "run_times": ["rough r²SCAN relaxations of a search, in our DFT code, 7 runs (153 atoms): 126 to 1,074 s each on 4 vCPUs (AMD EPYC, Intel Xeon).", "rough r²SCAN bands, with their saddles and descents, in our DFT code, 41 runs (153 atoms): 129 to 5,121 s each on 4 vCPUs (AMD EPYC, Intel Xeon).", "r²SCAN saddle search and single point, in our DFT code, 5 runs (153 atoms): 190 to 1,385 s each on 8 vCPUs (AMD EPYC, Intel Xeon).", "single points in HSE06, DD-PBE0, HISS, with the search for lower states, in our DFT code, 2 runs (153 atoms): 654 to 1,498 s each on 16 vCPUs (AMD EPYC, Intel Xeon).", "HSE06 saddle search and single point, in our DFT code (153 atoms): 587 s on 16 vCPUs (AMD EPYC).", "r²SCAN relaxation and single point, in our DFT code, 4 runs (153 atoms): 156 to 434 s each on 8 vCPUs (AMD EPYC, Intel Xeon).", "single points in HSE06, DD-PBE0, HISS, with the search for lower states, in our DFT code, 6 runs (153 atoms): 35 to 182 s each on one H100.", "HSE06 relaxation and single point, in our DFT code, 3 runs (153 atoms): 22 to 24 s each on one H100.", "the whole cell's rough r²SCAN force constants, by finite differences, in our DFT code, 6 runs (153 atoms): 148 to 186 s each on one H100.", "HSE06 saddle search and single point, in our DFT code, 3 runs (153 atoms): 26 to 31 s each on one H100.", "HSE06 relaxation and single point, in our DFT code (153 atoms): 435 s on 16 vCPUs (AMD EPYC).", "the whole cell's rough r²SCAN force constants, by finite differences, in our DFT code, 2 runs (153 atoms): 2,436 to 3,950 s each on 16 vCPUs (AMD EPYC, Intel Xeon).", "single points in r²SCAN, HSE06, DD-PBE0, HISS, with the search for lower states, in our DFT code, 4 runs (153 atoms): 37 to 44 s each on one H100."]}